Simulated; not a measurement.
{"subject": "Diffusion of H along the coincidence interface of Mo(110) with N-terminated TiN(111)", "series": ["Solutes and the host's own atoms diffusing along the coincidence interface of Mo(110) with N-terminated TiN(111), in which the moving element changes", "Diffusion of H along interfaces of Mo (bcc), in which the liner or cap changes"], "method": "Plane-wave PAW r²SCAN, at a cutoff of 510 eV, with no spin–orbit coupling, zero-point energy, tunnelling or entropy. The periodic cell has 174 sites and one defect, 7.7 Å from its images. Its size is fixed, as are the atoms at its second interface, 12.5 Å away through the Mo and 8.9 Å on the other side. The perfect crystal's cell has 128 sites, and meshes that are about as dense. A learned potential proposed the defect's forms and the hops between them, some of several atoms at once, from 4.5 Å into the Mo, where heights are negative, to 1.0 Å beyond the interface. The guest wasn't tried on the sites of the TiN or inside that, where it may lie lower. An optimiser of ours then relaxed on r²SCAN's forces the forms that might be lowest, and the forms and saddles of the lowest routes, aiming at 0.03 eV/Å, on 4 k-points and with a Gaussian smearing of 0.25 eV. Those runs had no spin. Hops in which atoms pass from site to site in a ring round the cell were left out. Each relaxed hop was traced from end to end, in steps that move no atom by more than about 0.7 Å, so a short one may have no points but its ends and its top. No frequencies were calculated. Each energy is a single point on 27 k-points, with a search for lower electronic states, extrapolated from a smearing of 0.15 eV. There the program solves a few k-points and interpolates to the rest, and the search's trials take a coarser mesh. The other methods are such single points on r²SCAN's deciding structures, on 27 k-points, scaled to their own volume of Mo: PBEsol (480 eV, lengths × 0.9932) and RPBE (480 eV, lengths × 1.008). Lengths, charges and moments are r²SCAN's. A route is a chain of hops that carries H on without end, at least partly along the named direction, and its migration barrier is its highest point over that defect's lowest form. Each activation energy counts from the lowest state in its own cell, so where the interface binds the mover it can have a higher one than the crystal and still carry more. An activation energy adds the cost of forming that defect from the lowest state of H in the same cell, with the host's atoms taken from or given to the perfect crystal. H was made to travel only as an interstitial.", "known_errors": "In random cases without a gap, a second search, twice as hard and on another potential, changed the easiest direction's value by 0.03 eV on average (2% of the mean value), and by over 0.1 eV in 4 of 32, and the other direction's by 0.02 eV on average (1% of the mean value), and by over 0.1 eV in 3 of 32. In tests, mostly of metals' grain boundaries, a new search in a cell of about twice the area changed the easiest direction's value by 0.15 eV on average (8% of the mean value), and by over 0.1 eV in 7 of 12, and the other direction's by 0.13 eV on average (6% of the mean value), and by over 0.1 eV in 3 of 11. One ordered boundary or interface at 0 K isn't a real one, which is more disordered and has many routes.", "lab_check": "This sort missed its lab check, of activation energies along wires' interfaces. Differences between liners or caps were off by 0.39 eV, or 128% of their measured size. Real liners and caps are often amorphous, and ours are crystals.", "clean_interface": {"method": "r²SCAN", "surface_cells_of_wire_and_partner": [14, 13], "angle_between_their_shortest_lattice_vectors_deg": 0.8, "wire_strain_percent": 0, "partner_principal_strains_percent": [0.2, -2.7], "wire_thickness_A": 12.5, "partner_thickness_A": 8.9, "wire_atoms_in_a_full_layer": 14, "wire_atoms_added_at_the_interface": -1, "wires_outer_layers": [{"atoms": 13, "spacing_from_the_partners_first_layer_A": 1.27}], "pairs_across_the_interface": {"Mo-N": {"shortest_A": 2.07, "within_2.7_A": {"pairs_per_nm2": 39.7, "mean_A": 2.13}}, "Mo-Ti": {"shortest_A": 2.92, "within_3.77_A": {"pairs_per_nm2": 39.7, "mean_A": 3.05}}}, "work_of_parting_one_layer_within_the_wire_J_m2": 5.84, "found_by": "learned potentials' searches over translations and the number of the wire's atoms, with the lowest forms relaxed in r²SCAN. The orientation and termination were chosen, and the interface was kept sharp."}, "in_the_perfect_crystal": [{"defect": "H on a site", "searched": {"PET-MAD": {"starts": 5, "forms": 1}, "r²SCAN": {"forms": 1}}, "forms": [{"form": "A", "H": {"neighbours_A": {"Mo": [1.88, 2.21, 2.23, 2.26, 2.28]}, "next_atom_beyond_those_A": 3.34, "Voronoi_volume_A3": 13.6, "from_the_nearest_Mo_site_A": 1.26, "Bader_charge_e": -0.41}, "over_the_lowest_form_eV": {"r²SCAN": 0.0}}], "lowest_form_over_the_lowest_state_of_H_here_eV": {"r²SCAN": 2.03, "PBEsol": 1.92, "RPBE": 1.8}}, {"defect": "H as an interstitial", "searched": {"PET-MAD": {"starts": 18, "forms": 1, "paths": 12}, "r²SCAN": {"forms": 1, "paths": 2, "further_tops_looked_at": 1}}, "forms": [{"form": "A", "H": {"neighbours_A": {"Mo": [1.83, 1.83, 1.83, 1.83]}, "next_atom_beyond_those_A": 2.85, "Voronoi_volume_A3": 8.8, "Bader_charge_e": -0.56}, "over_the_lowest_form_eV": {"r²SCAN": 0.0}}], "lowest_form_over_the_lowest_state_of_H_here_eV": {"r²SCAN": 0.0, "PBEsol": 0.0, "RPBE": 0.0}, "main_hops": [{"hop": 1, "between_forms": ["A", "A"], "atoms_that_move_A": [["H", 1.11]], "H_at_the_top": {"neighbours_A": {"Mo": [1.77, 1.77, 1.82]}, "next_atom_beyond_those_A": 2.28, "Voronoi_volume_A3": 8.8, "Bader_charge_e": -0.54}, "top_over_its_two_ends_eV": {"r²SCAN": [0.17, 0.17]}, "top_over_the_lowest_form_eV": {"r²SCAN": 0.17}}], "lowest_route_in_any_direction": {"hops_in_a_repeat": 3, "repeat_A": 2.74, "highest_hop": 1, "migration_barrier_eV": {"r²SCAN": 0.17, "PBEsol": 0.16, "RPBE": 0.16}}}], "at_the_interface": [{"defect": "H on a site", "searched": {"PET-MAD": {"starts": 43, "forms": 27}, "r²SCAN": {"forms": 4}}, "forms": [{"form": "A", "H": {"height_A": -1.65, "neighbours_A": {"Mo": [1.92, 2.01, 2.07]}, "next_atom_beyond_those_A": 2.43, "Voronoi_volume_A3": 12.3, "from_the_nearest_Mo_site_A": 1.53, "Bader_charge_e": -0.45}, "over_the_lowest_form_eV": {"r²SCAN": 0.0}}, {"form": "B", "H": {"height_A": -1.84, "neighbours_A": {"Mo": [1.93, 1.95, 2.06]}, "next_atom_beyond_those_A": 2.51, "Voronoi_volume_A3": 12.7, "from_the_nearest_Mo_site_A": 1.38, "Bader_charge_e": -0.43}, "over_the_lowest_form_eV": {"r²SCAN": 0.03}}, {"form": "C", "H": {"height_A": -1.64, "neighbours_A": {"Mo": [1.97, 2.02, 2.06]}, "next_atom_beyond_those_A": 2.39, "Voronoi_volume_A3": 12.0, "from_the_nearest_Mo_site_A": 1.63, "Bader_charge_e": -0.47}, "over_the_lowest_form_eV": {"r²SCAN": 0.03}}], "lowest_form_over_the_lowest_state_of_H_here_eV": {"r²SCAN": 1.09, "PBEsol": 1.46, "RPBE": 0.96}}, {"defect": "H as an interstitial", "searched": {"PET-MAD": {"starts": 224, "forms": 149, "paths": 787}, "r²SCAN": {"forms": 20, "paths": 19, "further_tops_looked_at": 28}}, "forms": [{"form": "A", "H": {"height_A": -1.73, "neighbours_A": {"Mo": [1.99, 2.0, 2.02, 2.06, 2.08, 2.3]}, "next_atom_beyond_those_A": 2.88, "Voronoi_volume_A3": 9.0, "Bader_charge_e": -0.53}, "over_the_lowest_form_eV": {"r²SCAN": 0.0}}, {"form": "B", "H": {"height_A": -1.73, "neighbours_A": {"Mo": [1.97, 1.98, 2.03, 2.03, 2.16, 2.37]}, "next_atom_beyond_those_A": 2.88, "Voronoi_volume_A3": 9.1, "Bader_charge_e": -0.53}, "over_the_lowest_form_eV": {"r²SCAN": 0.05}}, {"form": "C", "H": {"height_A": -3.44, "neighbours_A": {"Mo": [1.83, 1.85, 1.86, 1.87]}, "next_atom_beyond_those_A": 2.73, "Voronoi_volume_A3": 9.3, "Bader_charge_e": -0.54}, "over_the_lowest_form_eV": {"r²SCAN": 0.45}}, {"form": "D", "H": {"height_A": -3.42, "neighbours_A": {"Mo": [1.85, 1.85, 1.87, 1.89]}, "next_atom_beyond_those_A": 2.69, "Voronoi_volume_A3": 9.3, "Bader_charge_e": -0.55}, "over_the_lowest_form_eV": {"r²SCAN": 0.47}}, {"form": "E", "H": {"height_A": -3.42, "neighbours_A": {"Mo": [1.84, 1.85, 1.87, 1.89]}, "next_atom_beyond_those_A": 2.67, "Voronoi_volume_A3": 9.4, "Bader_charge_e": -0.55}, "over_the_lowest_form_eV": {"r²SCAN": 0.47}}, {"form": "F", "H": {"height_A": -3.45, "neighbours_A": {"Mo": [1.84, 1.84, 1.86, 1.88]}, "next_atom_beyond_those_A": 2.7, "Voronoi_volume_A3": 9.3, "Bader_charge_e": -0.55}, "over_the_lowest_form_eV": {"r²SCAN": 0.5}}, {"form": "G", "H": {"height_A": -4.04, "neighbours_A": {"Mo": [1.83, 1.84, 1.85, 1.85]}, "next_atom_beyond_those_A": 2.85, "Voronoi_volume_A3": 8.9, "Bader_charge_e": -0.56}, "over_the_lowest_form_eV": {"r²SCAN": 0.52}}, {"form": "H", "H": {"height_A": -4.04, "neighbours_A": {"Mo": [1.82, 1.85, 1.85, 1.85]}, "next_atom_beyond_those_A": 2.86, "Voronoi_volume_A3": 8.9, "Bader_charge_e": -0.56}, "over_the_lowest_form_eV": {"r²SCAN": 0.53}}, {"form": "I", "H": {"height_A": -4.04, "neighbours_A": {"Mo": [1.83, 1.83, 1.84, 1.85]}, "next_atom_beyond_those_A": 2.82, "Voronoi_volume_A3": 8.8, "Bader_charge_e": -0.55}, "over_the_lowest_form_eV": {"r²SCAN": 0.55}}], "lowest_form_over_the_lowest_state_of_H_here_eV": {"r²SCAN": 0.0, "PBEsol": 0.0, "RPBE": 0.0}, "main_hops": [{"hop": 1, "between_forms": ["G", "F"], "atoms_that_move_A": [["H", 1.2]], "H_at_the_top": {"height_A": -3.79, "neighbours_A": {"Mo": [1.78, 1.78, 1.81]}, "next_atom_beyond_those_A": 2.28, "Voronoi_volume_A3": 9.0, "Bader_charge_e": -0.55}, "top_over_its_two_ends_eV": {"r²SCAN": [0.17, 0.19]}, "top_over_the_lowest_form_eV": {"r²SCAN": 0.7}}, {"hop": 2, "between_forms": ["H", "E"], "atoms_that_move_A": [["H", 1.21]], "H_at_the_top": {"height_A": -3.79, "neighbours_A": {"Mo": [1.78, 1.78, 1.81]}, "next_atom_beyond_those_A": 2.3, "Voronoi_volume_A3": 9.1, "Bader_charge_e": -0.55}, "top_over_its_two_ends_eV": {"r²SCAN": [0.17, 0.23]}, "top_over_the_lowest_form_eV": {"r²SCAN": 0.7}}, {"hop": 3, "between_forms": ["C", "I"], "atoms_that_move_A": [["H", 1.2]], "H_at_the_top": {"height_A": -3.79, "neighbours_A": {"Mo": [1.78, 1.78, 1.79]}, "next_atom_beyond_those_A": 2.29, "Voronoi_volume_A3": 9.1, "Bader_charge_e": -0.54}, "top_over_its_two_ends_eV": {"r²SCAN": [0.25, 0.15]}, "top_over_the_lowest_form_eV": {"r²SCAN": 0.7}}, {"hop": 4, "between_forms": ["D", "H"], "atoms_that_move_A": [["H", 1.25]], "H_at_the_top": {"height_A": -3.79, "neighbours_A": {"Mo": [1.78, 1.8, 1.8]}, "next_atom_beyond_those_A": 2.31, "Voronoi_volume_A3": 9.1, "Bader_charge_e": -0.54}, "top_over_its_two_ends_eV": {"r²SCAN": [0.24, 0.17]}, "top_over_the_lowest_form_eV": {"r²SCAN": 0.71}}], "lowest_route_along_[-111]": {"hops_in_a_repeat": 13, "repeat_A": {"[-111]": 7.28, "[1-12]": 2.57}, "highest_hop": 4, "migration_barrier_eV": {"r²SCAN": 0.71, "PBEsol": 0.76, "RPBE": 0.66}}, "lowest_route_along_[1-12]": {"hops_in_a_repeat": 13, "repeat_A": {"[-111]": 7.28, "[1-12]": 2.57}, "highest_hop": 4, "migration_barrier_eV": {"r²SCAN": 0.71, "PBEsol": 0.76, "RPBE": 0.66}}}], "result": {"in the perfect crystal": {"carried_in_r²SCAN_by": "H as an interstitial", "activation_energy_eV": {"r²SCAN": 0.17, "PBEsol": 0.16, "RPBE": 0.16}}, "along [-111]": {"carried_in_r²SCAN_by": "H as an interstitial", "activation_energy_eV": {"r²SCAN": 0.71, "PBEsol": 0.76, "RPBE": 0.66}}, "along [1-12]": {"carried_in_r²SCAN_by": "H as an interstitial", "activation_energy_eV": {"r²SCAN": 0.71, "PBEsol": 0.76, "RPBE": 0.66}}, "segregation_energy_eV_negative_if_bound": {"r²SCAN": -0.75, "PBEsol": -0.78, "RPBE": -0.7}, "easiest_top_over_the_lowest_state_in_the_perfect_crystal_eV": {"r²SCAN": -0.04, "PBEsol": -0.03, "RPBE": -0.03}, "easiest_direction_less_the_perfect_crystal_eV": {"r²SCAN": 0.54, "PBEsol": 0.59, "RPBE": 0.51}, "agreement": "The methods agree on the sign. In r²SCAN, PBEsol and RPBE the activation energy is higher along the interface. They span 0.08 eV, or 14% of the largest.", "with_the_segregation_energy_counted": {"about": "That difference plus the segregation energy is the change in the activation energy of the flux of H, while it's dilute and in equilibrium with the perfect crystal. A strongly bound one soon fills its sites, and then gains less.", "easiest_direction_less_the_perfect_crystal_eV": {"r²SCAN": -0.21, "PBEsol": -0.19, "RPBE": -0.19}, "agreement": "The methods agree on the sign. In r²SCAN, PBEsol and RPBE that flux has a lower activation energy along the interface. They span 0.02 eV, or 10% of the largest."}, "log10_rates": {"about": "The common logarithm of (kT/h) exp(−E/kT), per second, with that activation energy as E. The prefactor is assumed, and entropies and correlation are left out, so it may be off by a few powers of ten.", "at_100_C": {"easiest direction": {"r²SCAN": 3.3, "PBEsol": 2.6, "RPBE": 4.0, "spread": 1.4}, "perfect crystal": {"r²SCAN": 10.6, "PBEsol": 10.7, "RPBE": 10.7, "spread": 0.1}}, "at_400_C": {"easiest direction": {"r²SCAN": 7.8, "PBEsol": 7.5, "RPBE": 8.2, "spread": 0.7}, "perfect crystal": {"r²SCAN": 11.9, "PBEsol": 11.9, "RPBE": 11.9, "spread": 0.0}}}}, "structures": {"of": "H as an interstitial, at the interface, relaxed in r²SCAN", "cell_A": [[7.2762, 2.5725, 0.0], [-1.819, 12.8626, 0.0], [-0.2757, -3.5504, 21.373]], "interface_at_z_A": 10.69, "symbols": "Mo Mo Mo Mo Mo Mo Mo Mo Mo Mo Mo Mo Mo Mo Ti Ti Ti Ti Ti Ti Ti Ti Ti Ti Ti Ti Ti N N N N N N N N N N N N N Mo Mo Mo Mo Mo Mo Mo Mo Mo Mo Mo Mo Mo Mo Mo Mo Mo Mo Mo Mo Mo Mo Mo Mo Mo Mo Mo Mo Mo Mo Mo Mo Mo Mo Mo Mo Mo Mo Mo Mo Mo Mo Mo Mo Mo Mo Mo Mo Mo Mo Mo Mo Mo Mo Mo Mo Mo Mo Mo Mo Mo Mo Mo Mo Mo Mo Mo Mo Mo N N N N N N N N N N N N N Ti Ti Ti Ti Ti Ti Ti Ti Ti Ti Ti Ti Ti N N N N N N N N N N N N N Ti Ti Ti Ti Ti Ti Ti Ti Ti Ti Ti Ti Ti N N N N N N N N N N N N N H", "lowest_form_A": [[0.17, -1.53, 20.12], [2.06, 1.15, 20.24], [1.33, 3.85, 20.05], [0.17, 6.25, 20.3], [-0.51, 8.81, 20.2], [4.74, 1.13, 20.18], [4.04, 3.88, 20.07], [2.88, 6.5, 20.07], [2.16, 9.01, 20.38], [2.93, -1.48, 20.13], [-0.61, 1.15, 20.23], [5.77, 6.43, 20.09], [4.79, 8.9, 20.29], [3.94, 11.4, 20.16], [2.83, 3.33, 17.45], [4.36, 0.82, 17.39], [-0.11, 3.31, 17.48], [1.45, 0.79, 17.41], [2.94, -1.74, 17.41], [2.66, 8.5, 17.61], [5.78, 3.34, 17.44], [0.02, -1.74, 17.38], [-0.28, 8.52, 17.5], [1.27, 5.95, 17.57], [4.05, 11.1, 17.44], [5.62, 8.5, 17.55], [4.22, 5.9, 17.51], [1.36, 2.38, 18.62], [2.94, -0.0, 18.64], [5.66, 4.89, 18.73], [-0.02, -0.08, 18.58], [1.49, -2.5, 18.74], [1.12, 7.73, 18.94], [4.29, 2.44, 18.58], [5.9, 0.07, 18.74], [5.4, 10.4, 18.83], [-0.1, 4.89, 18.77], [2.53, 10.4, 18.79], [4.31, 7.5, 18.8], [2.76, 4.92, 18.72], [6.91, 3.45, 1.04], [1.47, 3.45, 1.0], [0.53, 6.06, 1.0], [-0.38, 8.6, 1.1], [-1.28, 11.19, 1.12], [4.18, 3.45, 1.03], [3.26, 6.06, 0.97], [2.37, 8.63, 1.02], [1.45, 11.17, 1.12], [2.34, 0.89, 1.08], [6.0, 6.04, 0.97], [5.08, 8.65, 1.01], [4.18, 11.17, 1.1], [3.27, 13.78, 1.14], [2.35, 12.47, 3.32], [5.98, 2.19, 3.3], [5.08, 4.76, 3.26], [4.2, 7.33, 3.26], [3.28, 9.89, 3.3], [-0.39, 12.47, 3.3], [0.52, 2.19, 3.27], [-0.35, 4.76, 3.25], [6.02, 9.89, 3.29], [5.08, 12.47, 3.33], [3.24, 2.19, 3.29], [2.36, 4.76, 3.25], [1.48, 7.33, 3.28], [0.55, 9.89, 3.32], [1.43, 11.17, 5.51], [3.25, 13.75, 5.51], [4.18, 3.49, 5.48], [3.28, 6.05, 5.49], [2.36, 8.61, 5.5], [-1.3, 11.17, 5.51], [6.9, 3.48, 5.49], [6.01, 6.05, 5.49], [5.1, 8.62, 5.49], [4.17, 11.18, 5.52], [2.35, 0.9, 5.5], [1.46, 3.48, 5.48], [0.56, 6.05, 5.49], [-0.37, 8.61, 5.52], [0.5, 9.86, 7.76], [2.28, 12.43, 7.75], [3.26, 2.17, 7.7], [2.44, 4.81, 7.72], [1.5, 7.34, 7.74], [5.02, 12.43, 7.76], [5.95, 2.15, 7.7], [5.16, 4.8, 7.73], [4.2, 7.39, 7.71], [3.27, 9.88, 7.76], [1.38, -0.43, 7.72], [0.59, 2.2, 7.73], [-0.27, 4.81, 7.69], [-1.25, 7.33, 7.75], [-0.21, 8.45, 10.04], [1.3, 11.05, 10.02], [1.58, 0.75, 10.06], [2.83, 3.3, 10.06], [1.22, 5.87, 10.05], [4.18, 11.04, 10.03], [4.57, 0.78, 10.04], [4.15, 5.87, 10.08], [2.67, 8.44, 10.04], [-1.6, 11.07, 10.02], [5.84, 3.29, 10.07], [-0.14, 3.3, 10.08], [5.57, 8.44, 10.04], [4.16, 12.78, 11.3], [5.6, 10.16, 11.33], [3.04, -0.06, 11.29], [2.7, 10.18, 11.32], [4.14, 7.62, 11.35], [5.68, 5.09, 11.34], [-0.2, 10.19, 11.31], [1.23, 7.6, 11.35], [2.72, 5.07, 11.35], [4.34, 2.54, 11.3], [-0.22, 5.06, 11.35], [1.36, 2.53, 11.32], [0.06, -0.04, 11.29], [5.85, 1.65, 12.51], [-1.7, 9.33, 12.56], [2.89, 1.67, 12.53], [2.64, 11.92, 12.53], [4.15, 9.34, 12.61], [5.65, 6.78, 12.61], [1.52, -0.93, 12.52], [1.23, 9.34, 12.59], [2.72, 6.78, 12.62], [4.26, 4.24, 12.58], [-0.2, 6.77, 12.62], [1.32, 4.23, 12.6], [-0.06, 1.67, 12.56], [4.4, 0.78, 13.72], [4.11, 11.05, 13.77], [1.46, 0.78, 13.72], [1.18, 11.06, 13.75], [2.69, 8.48, 13.82], [4.21, 5.93, 13.81], [0.06, -1.8, 13.73], [-0.24, 8.48, 13.8], [1.27, 5.93, 13.82], [2.82, 3.36, 13.76], [5.62, 8.49, 13.82], [-0.12, 3.36, 13.79], [5.78, 3.35, 13.74], [4.34, 2.49, 14.98], [5.88, -0.09, 15.0], [1.38, 2.48, 14.98], [2.95, -0.09, 14.98], [2.65, 10.19, 15.05], [4.16, 7.63, 15.09], [0.0, -0.08, 14.98], [-0.28, 10.2, 15.02], [1.24, 7.63, 15.1], [2.76, 5.05, 15.03], [5.59, 10.2, 15.07], [-0.17, 5.05, 15.07], [5.71, 5.05, 15.01], [2.88, 1.64, 16.18], [4.42, -0.93, 16.21], [-0.07, 1.63, 16.21], [1.48, -0.93, 16.18], [1.2, 9.35, 16.3], [2.72, 6.77, 16.34], [5.82, 1.64, 16.17], [-1.74, 9.36, 16.25], [-0.21, 6.77, 16.34], [1.32, 4.2, 16.28], [4.12, 9.34, 16.34], [5.66, 6.77, 16.31], [4.27, 4.2, 16.24], [5.59, 6.69, 8.96]], "top_of_the_easiest_route_A": [[0.17, -1.53, 20.12], [2.06, 1.15, 20.24], [1.33, 3.85, 20.05], [0.17, 6.25, 20.3], [-0.51, 8.81, 20.2], [4.74, 1.13, 20.18], [4.04, 3.88, 20.07], [2.88, 6.5, 20.07], [2.16, 9.01, 20.38], [2.93, -1.48, 20.13], [-0.61, 1.15, 20.23], [5.77, 6.43, 20.09], [4.79, 8.9, 20.29], [3.94, 11.4, 20.16], [2.83, 3.33, 17.45], [4.36, 0.82, 17.39], [-0.11, 3.31, 17.48], [1.45, 0.79, 17.41], [2.94, -1.74, 17.41], [2.66, 8.5, 17.61], [5.78, 3.34, 17.44], [0.02, -1.74, 17.38], [-0.28, 8.52, 17.5], [1.27, 5.95, 17.57], [4.05, 11.1, 17.44], [5.62, 8.5, 17.55], [4.22, 5.9, 17.51], [1.36, 2.38, 18.62], [2.94, -0.0, 18.64], [5.66, 4.89, 18.73], [-0.02, -0.08, 18.58], [1.49, -2.5, 18.74], [1.12, 7.73, 18.94], [4.29, 2.44, 18.58], [5.9, 0.07, 18.74], [5.4, 10.4, 18.83], [-0.1, 4.89, 18.77], [2.53, 10.4, 18.79], [4.31, 7.5, 18.8], [2.76, 4.92, 18.72], [6.91, 3.44, 1.04], [1.47, 3.45, 1.0], [0.54, 6.06, 1.0], [-0.37, 8.6, 1.1], [-1.28, 11.19, 1.11], [4.19, 3.45, 1.03], [3.26, 6.06, 0.97], [2.38, 8.62, 1.02], [1.45, 11.17, 1.12], [2.35, 0.89, 1.07], [6.0, 6.04, 0.97], [5.09, 8.64, 1.01], [4.18, 11.16, 1.11], [3.27, 13.77, 1.14], [2.35, 12.46, 3.32], [5.98, 2.18, 3.29], [5.08, 4.76, 3.26], [4.2, 7.32, 3.26], [3.28, 9.89, 3.3], [-0.38, 12.46, 3.29], [0.53, 2.2, 3.26], [-0.35, 4.76, 3.25], [6.02, 9.88, 3.29], [5.09, 12.46, 3.33], [3.25, 2.19, 3.29], [2.37, 4.76, 3.25], [1.48, 7.32, 3.28], [0.55, 9.88, 3.32], [1.44, 11.16, 5.51], [3.26, 13.73, 5.5], [4.17, 3.48, 5.48], [3.28, 6.05, 5.5], [2.36, 8.61, 5.5], [-1.29, 11.16, 5.51], [6.96, 3.46, 5.42], [6.01, 6.06, 5.49], [5.1, 8.61, 5.5], [4.17, 11.17, 5.52], [2.36, 0.89, 5.5], [1.45, 3.48, 5.48], [0.55, 6.04, 5.49], [-0.37, 8.6, 5.52], [0.51, 9.86, 7.77], [2.28, 12.42, 7.75], [3.23, 2.16, 7.71], [2.4, 4.81, 7.72], [1.49, 7.34, 7.74], [5.03, 12.41, 7.77], [5.93, 2.08, 7.74], [5.07, 4.89, 7.82], [4.22, 7.39, 7.73], [3.26, 9.88, 7.76], [1.38, -0.44, 7.72], [0.58, 2.21, 7.74], [-0.31, 4.8, 7.71], [-1.25, 7.31, 7.76], [-0.22, 8.45, 10.04], [1.29, 11.06, 10.03], [1.58, 0.75, 10.06], [2.81, 3.3, 10.06], [1.22, 5.87, 10.06], [4.18, 11.03, 10.04], [4.56, 0.78, 10.06], [4.16, 5.88, 10.08], [2.67, 8.44, 10.05], [-1.6, 11.06, 10.03], [5.84, 3.28, 10.08], [-0.16, 3.32, 10.07], [5.57, 8.44, 10.05], [4.16, 12.78, 11.3], [5.6, 10.17, 11.34], [3.03, -0.06, 11.3], [2.7, 10.18, 11.33], [4.13, 7.62, 11.36], [5.68, 5.09, 11.34], [-0.2, 10.19, 11.32], [1.23, 7.6, 11.35], [2.72, 5.07, 11.35], [4.33, 2.55, 11.3], [-0.22, 5.06, 11.36], [1.36, 2.53, 11.32], [0.07, -0.04, 11.29], [5.84, 1.66, 12.51], [-1.71, 9.34, 12.56], [2.89, 1.67, 12.53], [2.64, 11.92, 12.54], [4.15, 9.34, 12.61], [5.65, 6.79, 12.61], [1.52, -0.92, 12.52], [1.22, 9.34, 12.59], [2.72, 6.78, 12.62], [4.25, 4.24, 12.58], [-0.21, 6.77, 12.62], [1.31, 4.23, 12.59], [-0.07, 1.68, 12.56], [4.39, 0.78, 13.72], [4.11, 11.06, 13.78], [1.45, 0.78, 13.72], [1.18, 11.06, 13.75], [2.69, 8.49, 13.82], [4.2, 5.93, 13.81], [0.06, -1.8, 13.73], [-0.24, 8.48, 13.8], [1.27, 5.93, 13.82], [2.82, 3.36, 13.76], [5.61, 8.5, 13.82], [-0.13, 3.36, 13.79], [5.77, 3.36, 13.74], [4.33, 2.49, 14.98], [5.88, -0.09, 15.0], [1.38, 2.48, 14.99], [2.95, -0.09, 14.98], [2.65, 10.2, 15.05], [4.16, 7.63, 15.09], [0.0, -0.08, 14.98], [-0.28, 10.2, 15.02], [1.24, 7.63, 15.1], [2.76, 5.05, 15.04], [5.59, 10.2, 15.08], [-0.18, 5.05, 15.07], [5.71, 5.05, 15.01], [2.88, 1.64, 16.18], [4.42, -0.92, 16.22], [-0.07, 1.63, 16.21], [1.48, -0.92, 16.18], [1.2, 9.35, 16.3], [2.72, 6.77, 16.34], [5.82, 1.64, 16.18], [-1.74, 9.36, 16.25], [-0.21, 6.77, 16.34], [1.32, 4.2, 16.28], [4.12, 9.34, 16.34], [5.66, 6.77, 16.31], [4.27, 4.2, 16.24], [6.0, 3.66, 6.9]]}, "run_times": ["search for forms and paths on the learned potential PET-MAD, 21 runs (128 to 175 atoms): 2 to 339 s each on 8 vCPUs (AMD EPYC, Intel Xeon).", "search for forms and paths on the learned potential PET-MAD (175 atoms): 7,236 s on 16 vCPUs (AMD EPYC).", "force constants on the learned potential PET-MAD, from which DFT's optimiser starts, 14 runs (174 to 175 atoms): 41 to 313 s each on 8 vCPUs (AMD EPYC, Intel Xeon).", "r²SCAN relaxations of forms, paths and saddles in the DFT code, 19 runs (174 to 175 atoms): 33 to 163 s each on one H100.", "r²SCAN single point, with a search for lower electronic states, in the DFT code, 16 runs (174 to 175 atoms): 45 to 55 s each on one H100.", "PBEsol stresses of the perfect crystal, for its lattice, in the DFT code (1 atoms): 5 s on 16 vCPUs (AMD EPYC).", "PBEsol single point, with a search for lower electronic states, in the DFT code, 6 runs (174 to 175 atoms): 30 to 40 s each on one H100.", "RPBE stresses of the perfect crystal, for its lattice, in the DFT code (1 atoms): 4 s on 16 vCPUs (AMD EPYC).", "RPBE single point, with a search for lower electronic states, in the DFT code, 6 runs (174 to 175 atoms): 25 to 38 s each on one H100.", "r²SCAN single point, with a search for lower electronic states, in the DFT code, 3 runs (129 to 174 atoms): 32 to 44 s each on one H200.", "PBEsol single point, with a search for lower electronic states, in the DFT code, 4 runs (128 to 174 atoms): 28 to 31 s each on one H200.", "RPBE single point, with a search for lower electronic states, in the DFT code, 4 runs (128 to 174 atoms): 20 to 24 s each on one H200.", "r²SCAN relaxations of forms, paths and saddles in the DFT code, 5 runs (128 to 129 atoms): 92 to 559 s each on 8 vCPUs (AMD EPYC).", "r²SCAN single point, with a search for lower electronic states, in the DFT code, 2 runs (128 atoms): 387 to 476 s each on 16 vCPUs (AMD EPYC).", "PBEsol single point, with a search for lower electronic states, in the DFT code (128 atoms): 217 s on 16 vCPUs (AMD EPYC).", "RPBE single point, with a search for lower electronic states, in the DFT code (128 atoms): 160 s on 16 vCPUs (AMD EPYC)."]}